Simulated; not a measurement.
{"formula": "RaPb3Se4", "space_group": "Cmmm", "property": "band gap", "method": {"name": "HSE06, without phonons or spin–orbit coupling, but for the values that name the coupling", "program": "dft", "known_error": "In our tests on 56 compounds of Tl, Pb or Bi, HSE06 without spin–orbit coupling missed the measured gap by 0.5 eV on average, and was usually too wide."}, "notes": ["The change that spin–orbit coupling makes to the gap is from HSE06 made self-consistent with it.", "The gap with the coupling is the one to compare with measurement.", "In our tests on 16 gaps under 4 eV, HSE06 with the coupling was 0.2 eV narrower than measured on average, and it can be 1 eV narrower in an ionic crystal.", "The remaining notes are on the crystal's structure and ground state.", "Nearly all the compounds of Ra from which the hull is built are copies of like elements' compounds, so a missing competing phase is likelier than usual.", "The ground state's two gaps alone don't show whether spin–orbit coupling has inverted the bands."], "structure": {"cell": {"a": 8.944, "b": 12.615, "c": 4.463}, "sites": [["Ra", "2a", 0, 0, 0], ["Pb", "2b", 0.5, 0, 0], ["Pb", "4f", 0.25, 0.25, 0.5], ["Se", "4h", 0.2654, 0, 0.5], ["Se", "4i", 0, 0.2576, 0]], "relaxed_in": "r²SCAN+rVV10", "starting_structure": "a guess, made by putting other elements into another crystal's structure, with its cell estimated from like compounds, by learned potentials and a fit to DFT's volumes"}, "values": {"band_gap_eV": 1.3, "gap_type": "direct", "valence_top_at": "Γ", "conduction_bottom_at": "Γ", "least_direct_gap_eV": 1.3, "band_gap_with_spin_orbit_eV": 0.55, "least_direct_gap_with_spin_orbit_eV": 0.55}, "ground_state": {"method": "r²SCAN+rVV10", "program": "dft", "energy_above_hull_meV_per_atom": 35, "band_gap_eV": 1.1, "band_gap_with_spin_orbit_eV": 0.38, "magnetic_order": "none"}, "run_times": {"this_property": ["HSE06 single point with band energies (8 atoms, 54 k-points, bands at 5 k-points): 19 s on 32 vCPUs (Intel Xeon).", "HSE06 single point with band energies, 2 runs (8 atoms): 18 s (16 k-points, bands at 1 k-point) and 22 s (45 k-points, bands at 6 k-points) on 16 vCPUs (Intel Xeon).", "HSE06+SOC single point with band energies (8 atoms, 45 k-points, bands at 2 k-points): 52 min on 32 vCPUs (Intel Xeon).", "Together these used 28 vCPU-hours."]}}